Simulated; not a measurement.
{"step": "Al(CH2CHCH2)(C2H5)* → Al(CH2CHCH2)* + C2H5*", "face": "NiAl(100)", "method": "r²SCAN+rVV10 single points in two plane-wave PAW programs, our DFT code and VASP 6.6.1 (at 600 eV, mostly on its GW or hard potentials, with real-space projectors and from a rough start in RPBE), on a saddle and the minima on its two sides, as rev-vdW-DF2 made them from a learned potential's path. They share the slab of 84 atoms, the k-mesh and the smearing. Both values are without spin, so that they can be compared. rev-vdW-DF2 found no moment at the saddle, though r²SCAN may have a lower, magnetic state. The minima needn't be the lowest states of the reactants and products, and a star marks what is adsorbed. This tests the programs, and says nothing of the functional's own error.", "bonded": {"before": "Al to 2 Al; C to 1 Al (×3)", "top": "Al to 3 Al; C to 1 Al (×3)", "after": "Al to 4 Al; C to 1 Al (×3)"}, "top_above_the_minimum_before_it_eV": {"our DFT code": 0.13, "VASP": 0.123, "difference": "0.007 eV, 5.5% of their mean size"}, "top_above_the_minimum_after_it_eV": {"our DFT code": 0.918, "VASP": 0.926, "difference": "0.008 eV, 0.9% of their mean size"}, "run_times": ["r²SCAN+rVV10 single point on a slab in our DFT code, with a search for lower electronic states, 3 runs (100 atoms): 122 to 368 s each on 16 vCPUs (AMD EPYC, Intel Xeon)."]}